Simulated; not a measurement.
{"property": "segregation of a dopant, solute or vacancy to a planar fault", "host": "SiC", "host_structure": "zinc-blende", "fault": "intrinsic stacking fault on (1 1 1)", "guest": "Zr on a site of Si, neutral", "series": ["Guests on sites of Si at the intrinsic stacking fault on (1 1 1) in zinc-blende SiC"], "definition": "A segregation energy is that of the cell with the guest at a site, less that with it at the reference, 12.9 Å from the fault's middle. A negative one means that the fault binds the guest. The record is for this charge alone, which needn't be the stable one.", "method": "r²SCAN in VASP 6.6.1, with plane waves and PAW, in a fixed periodic cell of 264 sites, in which the faults lie 28 Å apart and the guest 10.7 Å from its images. The learned potential PET-MAD, which knows no charge, relaxed 24 starts, with the guest or its neighbours pushed off each site. r²SCAN relaxed every atom, from each ideal site, shaken and without symmetry. It took the PAW files C, Si and Zr_sv, and our own optimiser moved the atoms. Any Bader charges are critic2's, on VASP's grid, and any moments are within the PAW spheres. The plane waves had a cutoff of 500 eV, with Gaussian smearing of 0.01 eV, and energies are taken to zero width. The k-mesh was 2×2×1, shifted off Γ. Each final structure was run with and without spin, unless it had closed shells and a gap of over 0.4 eV, and the lower state kept. HSE06 and PBEsol repeated the main sites as single points on r²SCAN's structures, at 500 and 500 eV. The structures were scaled by 1.001 for PBEsol, which brings the pure host to that functional's own volume. HSE06 began from r²SCAN's spin, at the one k-point (¼, ¼, ¼) and with a coarser grid for the orbitals, and its energies add r²SCAN's change from those to its own mesh and grid. There is no spin–orbit coupling, and no vibration or temperature. Neighbours are listed out to 2.30 Å, or to 1.22 times the nearest one's distance if that is more. The clean fault's and the perfect crystal's values are from smaller cells, with their own meshes and cutoffs.", "known_errors": "No segregation energy has been checked against a measurement. Wider or longer cells moved ten guests' energies by 0.003 eV (3%) on average, and at most by 0.019. A search with about three times the starts, and harder shakes, changed one of 32 cases drawn at random by over 0.01 eV: an interstitial H, by 0.08. None of those guests had a lone pair. Any checks and tests that are quoted were made in another program, our DFT code, on like cells. On 33 cases in semiconductors, the two programs' segregation energies differed on average by 0.005 eV (2%) in r²SCAN and 0.004 (2%) in HSE06, and at most by 0.04 of 1.5 eV.", "segregation_energy_on_the_site_nearest_the_fault's_middle_eV": {"r2SCAN": -0.223, "HSE06": -0.235, "PBEsol": -0.164}, "agreement": "The methods agree on the sign. They span 0.071, or 34% of their mean size.", "lowest_site_near_the_fault": {"height_ang": 2.83, "segregation_energy_eV": {"r2SCAN": -0.227, "HSE06": -0.232, "PBEsol": -0.182}}, "sites": [{"height_ang": 0.32, "segregation_energy_eV": {"r2SCAN": -0.223, "HSE06": -0.235, "PBEsol": -0.164}, "r2SCAN": {"without_the_guest": {"stacking": "hexagonal", "neighbours_ang": "3 C at 1.886, 1 C at 1.891"}, "neighbours_ang": "3 C at 2.112, 1 C at 2.127", "move_off_the_site_ang": 0.08, "bader_charge_e": 2.0, "gap_on_a_mesh_that_misses_the_band_edges_eV": 2.18}}, {"height_ang": -2.21, "segregation_energy_eV": {"r2SCAN": -0.001, "HSE06": -0.011, "PBEsol": 0.018}, "r2SCAN": {"without_the_guest": {"stacking": "hexagonal", "neighbours_ang": "4 C at 1.888"}, "neighbours_ang": "1 C at 2.102, 3 C at 2.108", "move_off_the_site_ang": 0.01, "bader_charge_e": 2.0, "gap_on_a_mesh_that_misses_the_band_edges_eV": 2.17}}, {"height_ang": 2.83, "segregation_energy_eV": {"r2SCAN": -0.227, "HSE06": -0.232, "PBEsol": -0.182}, "r2SCAN": {"without_the_guest": {"stacking": "cubic", "neighbours_ang": "4 C at 1.885"}, "neighbours_ang": "3 C at 2.109, 1 C at 2.135", "move_off_the_site_ang": 0.07, "bader_charge_e": 2.0, "gap_on_a_mesh_that_misses_the_band_edges_eV": 2.19}}, {"height_ang": -4.73, "segregation_energy_eV": {"r2SCAN": 0.003}, "r2SCAN": {"without_the_guest": {"stacking": "cubic", "neighbours_ang": "4 C at 1.885"}, "neighbours_ang": "3 C at 2.106, 1 C at 2.111", "move_off_the_site_ang": 0.01, "bader_charge_e": 2.0, "gap_on_a_mesh_that_misses_the_band_edges_eV": 2.15}}, {"height_ang": -12.27, "segregation_energy_eV": {"r2SCAN": 0.0}, "r2SCAN": {"without_the_guest": {"stacking": "cubic", "neighbours_ang": "4 C at 1.885"}, "neighbours_ang": "3 C at 2.106, 1 C at 2.111", "move_off_the_site_ang": 0.01, "bader_charge_e": 2.0, "gap_on_a_mesh_that_misses_the_band_edges_eV": 2.16}}, {"height_ang": 12.89, "role": "the reference", "stands_at_eV": 0.0, "r2SCAN": {"without_the_guest": {"stacking": "cubic", "neighbours_ang": "4 C at 1.885"}, "neighbours_ang": "3 C at 2.106, 1 C at 2.111", "move_off_the_site_ang": 0.01, "bader_charge_e": 2.0, "gap_on_a_mesh_that_misses_the_band_edges_eV": 2.17}}], "change_in_the_fault's_energy_for_each_percent_of_those_sites_mJ_per_m2": {"about": "It's an estimate for dilute guests spread at random, with no segregation. One part sums the energies on the 4 atomic planes of Si nearest the fault, and is uncertain by about 0.4, from the reference alone. The other is from the fault's own stress, as each per cent changes the lattice by +0.175%, taken as alike along all axes.", "r2SCAN": -6.8, "its_parts": {"from_the_sites": -8.7, "from_the_lattice": 2.0}}, "relaxation_volume_at_the_reference_from_the_cell's_pressure_r2SCAN_ang3": 10.9, "clean_fault_r2SCAN": {"energy_mJ_per_m2": 17.3, "expansion_along_the_normal_ang": 0.017, "volume_for_each_site_ang3": 10.32}, "perfect_crystal_r2SCAN": {"space_group": "F-43m (216)", "unstrained_cell_to_which_the_indices_refer": {"a_ang": 4.354, "b_ang": 4.354, "c_ang": 4.354, "alpha": 90.0, "beta": 90.0, "gamma": 90.0}, "bulk_modulus_at_fixed_shape_and_sites_GPa": 228, "unstrained_gap_on_its_own_denser_mesh_eV": 1.73}, "structures_r2SCAN": {"about": "The atoms are those nearest the guest, in Å from it, with z along the fault's normal.", "cell_ang": [[9.236, -5.333, 0.0], [0.0, 10.665, 0.0], [0.0, 0.0, 27.668]], "at_a_height_of_0.32_ang": ["Zr 0.000 0.000 0.000", "C -1.744 -1.007 -0.634", "C 0.000 2.014 -0.634", "C 1.744 -1.007 -0.634", "C 0.000 0.000 2.127", "C 0.000 0.000 -3.022", "Si -1.589 -0.918 -2.473", "Si 0.000 1.835 -2.473", "Si 1.589 -0.918 -2.473", "Si -1.579 -2.703 0.070", "Si -3.130 -0.016 0.070", "Si 1.552 2.719 0.070", "Si 3.131 -0.016 0.070", "Si 1.580 -2.703 0.070", "Si -1.551 2.720 0.071", "Si -1.551 -0.896 2.627", "Si 0.001 1.791 2.627", "Si 1.552 -0.895 2.627"], "at_the_reference": ["Zr 0.000 0.000 0.000", "C 1.716 0.991 -0.712", "C 0.000 -1.982 -0.712", "C -1.716 0.991 -0.712", "C 0.000 0.000 2.111", "Si 1.571 2.699 -0.013", "Si 3.123 0.011 -0.013", "Si -1.552 -2.710 -0.013", "Si 1.552 -2.710 -0.013", "Si -3.123 0.011 -0.013", "Si -1.572 2.699 -0.013", "Si 1.555 -0.898 2.562", "Si -1.556 -0.898 2.562", "Si 0.000 1.796 2.562", "Si 1.571 0.907 -2.559", "Si 0.000 -1.814 -2.560", "Si -1.572 0.907 -2.559"]}, "run_times": ["r²SCAN relaxation of the perfect crystal, in VASP (2 atoms): 102 s on 16 vCPUs (AMD EPYC).", "r²SCAN relaxation of a fault, with single points of it and of the perfect crystal, in VASP (22 atoms): 481 s on 32 vCPUs (AMD EPYC).", "a search of a guest's sites and forms on the learned potential PET-MAD (264 atoms): 231 s on 16 vCPUs (AMD EPYC).", "r²SCAN runs of the wide cell without a guest, in VASP, 2 runs (264 atoms): 933 to 3,918 s each on 32 vCPUs (AMD EPYC, Intel Xeon).", "r²SCAN relaxation and single point of a guest at one site, in VASP, 6 runs (264 atoms): 2,719 to 4,447 s each on 32 vCPUs (AMD EPYC, Intel Xeon).", "HSE06 single points on r²SCAN's structures, in VASP, 4 runs (264 atoms): 2,042 to 2,707 s each on 32 vCPUs (AMD EPYC).", "PBEsol search for the perfect crystal's volume, in VASP (2 atoms): 15 s on 16 vCPUs (AMD EPYC).", "PBEsol single points on r²SCAN's structures, in VASP, 4 runs (264 atoms): 407 to 629 s each on 32 vCPUs (AMD EPYC)."]}